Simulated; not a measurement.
{"property": "binding of a point defect to a dislocation", "host": "Mo", "host_structure": "bcc", "dislocation": "⟨100⟩ edge dislocation", "burgers_vector": "⟨100⟩, 3.13 Å long", "line": "⟨011⟩", "glide_plane": "{011}", "defect": "interstitial B", "series": ["Interstitials at the ⟨100⟩ edge dislocation in Mo, by defect", "Interstitial B at the dislocations of Mo, by dislocation", "Interstitial B at the ⟨100⟩ edge dislocation in bcc elements, by host"], "definition": "The defect's energy in the perfect crystal less that at its best place found at the core, each over the same cell without it, so that a positive value means attraction. The defect is defined by the atoms added and removed, and may take any shape.", "cell": "A periodic cell of 588 atoms, 8.9 Å long along the line, has two straight dislocations of opposite sign. Each lies 20 Å from the nearest other, and the cell was strained to cancel its mean normal stresses across the line, which leaves shear stresses of up to 0.5 GPa. One dislocation takes the defect.", "method": "Plane-wave PAW DFT in our DFT code, at 0 K, with no vibrations or spin–orbit coupling. Every run has a cutoff of 330 eV (the middle of its fade, and below the program's default for many elements) and Gaussian smearing of 0.25 eV. PBEsol relaxed the structures, at its own lattice. The values in r²SCAN and RPBE are single points on those, scaled to each one's own volume. Each supercell's energy follows our DFT code's search for lower electronic states, magnetic ones included. The reference is a perfect supercell of 252 atoms with the same length along the line. Forces are under 0.02 eV/Å, with the atoms over 11 Å across the line from the defect held, on a 1×1×2 k-mesh that is shifted by a quarter step. Half-shifted meshes of 2×2×7 and 3×3×7 in the two cells, run from the same moments with no new search, change PBEsol's binding by +0.02 eV, which is added to each method's value. They also decide between places within 0.08 eV.", "search": "At the core the learned potential PET-MAD made 88 relaxations, from unlike hollows and other places and from random leaps. DFT relaxed 2 structures: the lowest of those. The perfect crystal was searched likewise, with 1 in DFT.", "known_errors": "This kind of calculation narrowly missed its check against measurements. r²SCAN gave 9 of 13 bindings within a factor of 1.5 (median error 18%), while H in Al, N in Fe, O in Ta and Ag in Al were 36 to 70% too weak. Differences between like cases had 13 of 16 signs right, but a median error of 53%, where 50% was allowed. That covers only the hosts Al, Fe, Ni, Cu, Ag, Ta and W. In a test with embedded-atom potentials, this cell bound a vacancy 3% more strongly in W and 0% more strongly in Fe than a cell over twice as wide. In 5 DFT repeats, a line at least half as long again changed the binding by 0.015 eV (3%) on average. In 11 random cases, a search twice as wide and from another seed changed none by over 0.03 eV (3%). On nine bindings in Al, Cu, Mo and W, eight of them in smaller cells, r²SCAN in VASP differed by 0.012 eV (2%) on average, and by at most 0.035 eV (9%). On 27 in Al, Nb and Ta it differed by 0.029 eV (4%) on average, and most for Fe, whose moments differed too: by 0.12 eV (14%) in Ta, and by 0.23 eV in Nb, where our DFT code found no binding. In 58 tests of r²SCAN, PBEsol and RPBE on small cells, these settings gave forces within 0.5% of those at 600 eV with the default cores.", "binding_energy_eV": {"PBEsol": 3.39, "r²SCAN": 3.43, "RPBE": 3.09}, "agreement": "All find attraction. They span 0.34 eV, or 10% of their mean size.", "structures_in_PBEsol": {"about": "Of the main states. Atoms are given in Å from the guest, with z along the line, and at the core y normal to {011}. The crystal's nearest neighbours are 2.71 Å apart. An interstitial's clean site is the six nearest atoms of the clean cell. A Löwdin charge depends on its basis, and suits only a comparison of the two places.", "clean_core": {"atoms_unlike_the_crystal's_by_common_neighbour_analysis_in_4.43_ang_of_line": {"other": 12}}, "at_the_core": {"ang_from_the_core's_middle": 1.0, "side": "on the glide plane", "clean_site's_Voronoi_volume_percent_over_the_crystal's": 12.2, "nearest_atoms": "7 Mo at 2.30–2.42 Å", "host_atoms_that_moved_over_0.3_bonds": 0, "Lowdin_charge_e": -0.89, "moment_added_to_the_cell_muB": 0.0, "atoms": ["B 0.00 0.00 0.00", "Mo -0.23 2.29 0.02", "Mo 1.38 -1.84 0.03", "Mo -2.28 0.50 0.02", "Mo -1.42 -1.89 0.03", "Mo 2.31 0.54 0.02", "Mo 0.59 0.54 -2.27", "Mo 0.59 0.53 2.29", "Mo -0.05 -1.93 -2.18", "Mo -0.05 -1.94 2.25", "Mo -1.83 2.55 -2.19", "Mo -1.82 2.55 2.24", "Mo 2.80 -1.70 -2.19", "Mo 1.99 2.64 -2.19", "Mo -2.83 -1.73 -2.18", "Mo 2.80 -1.71 2.25", "Mo 1.99 2.64 2.23", "Mo -2.83 -1.73 2.24"]}, "in_the_perfect_crystal": {"nearest_atoms": "6 Mo at 1.99–2.18 Å", "host_atoms_that_moved_over_0.3_bonds": 0, "Lowdin_charge_e": -0.86, "moment_added_to_the_cell_muB": 0.0, "atoms": ["B 0.00 0.00 0.00", "Mo 0.00 1.40 1.41", "Mo 0.00 -1.40 -1.41", "Mo -1.55 1.09 -1.08", "Mo -1.55 -1.10 1.08", "Mo 1.55 1.09 -1.08", "Mo 1.55 -1.09 1.08", "Mo 0.00 1.10 -3.31", "Mo 0.00 -1.10 3.31", "Mo 0.00 3.35 -1.07", "Mo -3.13 1.13 1.13", "Mo 0.00 -3.35 1.07", "Mo -3.13 -1.13 -1.13", "Mo 3.13 -1.13 -1.13", "Mo 3.13 1.13 1.13", "Mo 1.61 -1.13 -3.39", "Mo -1.61 1.13 3.39", "Mo -1.61 -1.13 -3.39", "Mo 1.61 1.13 3.39", "Mo -1.60 3.39 1.13", "Mo 1.61 -3.40 -1.13", "Mo 1.61 3.40 1.13", "Mo -1.60 -3.40 -1.13"]}}, "run_times": ["PBEsol relaxation of the host alone in the dipole's cell, with a search for lower electronic states, in our DFT code (588 atoms): 166 s on one H200.", "a search of a defect's sites and shapes, with the learned potential PET-MAD, 2 runs (252 to 588 atoms): 197 to 437 s each on 16 vCPUs (Intel Xeon).", "PBEsol relaxation of the defect in the dipole's cell, with a search for lower electronic states, in our DFT code, 2 runs (589 atoms): 166 to 179 s each on one H100.", "PBEsol single point of the host alone in the dipole's cell, on a finer mesh, in our DFT code (588 atoms): 70 s on one H200.", "PBEsol single point of the defect in the dipole's cell, on a finer mesh, in our DFT code (589 atoms): 76 s on one H100.", "r²SCAN single point of the defect in the dipole's cell, with a search for lower electronic states, in our DFT code (589 atoms): 254 s on one H100.", "r²SCAN single point of the host alone in the dipole's cell, with a search for lower electronic states, in our DFT code (588 atoms): 254 s on one H200.", "RPBE single point of the defect in the dipole's cell, with a search for lower electronic states, in our DFT code (589 atoms): 139 s on one H100.", "RPBE single point of the host alone in the dipole's cell, with a search for lower electronic states, in our DFT code (588 atoms): 136 s on one H200.", "PBEsol relaxation of the host alone in the perfect supercell, with a search for lower electronic states, in our DFT code (252 atoms): 1,207 s on 16 vCPUs (AMD EPYC).", "PBEsol relaxation of the defect in the perfect supercell, with a search for lower electronic states, in our DFT code (253 atoms): 36 s on one H100.", "PBEsol single point of the host alone in the perfect supercell, on a finer mesh, in our DFT code (252 atoms): 23 s on one H200.", "PBEsol single point of the defect in the perfect supercell, on a finer mesh, in our DFT code (253 atoms): 29 s on one H100.", "r²SCAN single point of the defect in the perfect supercell, with a search for lower electronic states, in our DFT code (253 atoms): 55 s on one H100.", "r²SCAN single point of the host alone in the perfect supercell, with a search for lower electronic states, in our DFT code (252 atoms): 2,073 s on 16 vCPUs (AMD EPYC).", "RPBE single point of the defect in the perfect supercell, with a search for lower electronic states, in our DFT code (253 atoms): 32 s on one H100.", "RPBE single point of the host alone in the perfect supercell, with a search for lower electronic states, in our DFT code (252 atoms): 1,298 s on 16 vCPUs (AMD EPYC)."]}